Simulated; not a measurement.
{"series": "Guests on Al's site in YAl3N4 (Cm)", "what_changes": "the guest", "about": "These values are gathered from the members' own records, and the series may have further members that aren't given here. A pair of members is compared in the methods that have both. The methods disagree on it if two put it in opposite orders, each by more than any stated margin, and it's otherwise too close to tell if one is within that margin. Signs are counted likewise. A percentage is null where the mean size is within the margin. Agreement between methods doesn't show that they're right.", "quantities": [{"quantity": "the donor level, at which it stops being positive, in eV below the conduction-band bottom", "methods_and_checks": ["Each member is one guest atom in a supercell at one k-point, corrected for the cell's size, and usually by a larger cell in r²SCAN, which in narrow gaps has four. With VASP its structures were searched for in PBEsol and relaxed in r²SCAN, with rVV10 where that is named. The hybrids HSE06 and DD-RSH-CAM, in our DFT code, start mainly from those and from each other's, and r²SCAN's levels are set against HSE06's band edges, so the three aren't independent. Spin–orbit coupling is left out. Where an element has several sites, members may be on different ones. A value that isn't settled is left out, and the members' own records have further doubts. On 104 measured levels r²SCAN was 14% of the gap off on average, which passed our mark. It missed on 3d metals on a site and in Ge. On 105 measured levels HSE06 was 13% of the gap off on average, which passed our mark. It missed on 3d metals on a site, on interstitials and in Ge. On 98 measured levels DD-RSH-CAM was 16% of the gap off on average, which passed our mark. It missed on 3d metals on a site, on interstitials, in Ge, on single acceptors, on interstitial hydrogen and on 3d metals. The tests of the method as it's run here weren't blind: the calculation, and our rules for which values count, were refined after results on those cases had been seen, though nothing was fitted to them. In earlier blind tests against measurement, all three passed our mark on hydrogen and missed it on single donors, and r²SCAN passed it on 3d metals and missed it on single acceptors. A level in the gap is never negative, so the tally of signs says nothing here."], "members": [{"member": "Li", "note": "None is counted, though there may be one, in r²SCAN. It isn't settled in HSE06 and DD-RSH-CAM."}, {"member": "B", "note": "It rests on a trapped carrier's orbital in r²SCAN. It isn't settled in HSE06.", "r²SCAN": 2.89, "DD-RSH-CAM": 2.96}, {"member": "C", "note": "It is (+1/−1) in each method.", "r²SCAN": 1.12, "HSE06": 1.12, "DD-RSH-CAM": 1.23}, {"member": "Na", "note": "None is counted, though there may be one, in r²SCAN. It isn't settled in HSE06 and DD-RSH-CAM."}, {"member": "Mg", "note": "It is (+1/−1) in each method.", "r²SCAN": 2.82, "HSE06": 2.89, "DD-RSH-CAM": 3.02}, {"member": "Si", "note": "It is (+1/−1) in each method.", "r²SCAN": 0.09, "HSE06": 0.12, "DD-RSH-CAM": 0.15}, {"member": "P", "note": "It is (+2/0) in r²SCAN. It isn't settled in HSE06 and DD-RSH-CAM.", "r²SCAN": 1.18}, {"member": "Sc", "note": "None is counted, though there may be one, in r²SCAN. It isn't settled in HSE06 and DD-RSH-CAM."}, {"member": "Ti", "note": "It isn't settled in r²SCAN.", "HSE06": 0.77, "DD-RSH-CAM": 1.05}, {"member": "V", "r²SCAN": 1.55, "HSE06": 1.83, "DD-RSH-CAM": 2.38}, {"member": "Cr", "note": "It was also given starting structures that our other runs suggested, which other members may have lacked.", "r²SCAN": 1.61, "HSE06": 1.99, "DD-RSH-CAM": 2.61}, {"member": "Mn", "r²SCAN": 2.39, "HSE06": 2.88, "DD-RSH-CAM": 3.42}, {"member": "Fe", "note": "It is (+2/0) in DD-RSH-CAM.", "r²SCAN": 2.94, "HSE06": 3.45, "DD-RSH-CAM": 3.57}, {"member": "Co", "note": "It is (+2/0) in DD-RSH-CAM.", "r²SCAN": 2.8, "HSE06": 3.44, "DD-RSH-CAM": 3.55}, {"member": "Ni", "note": "It is (+3/0) in r²SCAN and HSE06. It is (+4/−1) in DD-RSH-CAM. It was also given starting structures that our other runs suggested, which other members may have lacked.", "r²SCAN": 2.97, "HSE06": 3.08, "DD-RSH-CAM": 3.18}, {"member": "Cu", "note": "It is (+3/0) in r²SCAN. It is (+3/−1) in HSE06 and DD-RSH-CAM.", "r²SCAN": 2.96, "HSE06": 2.93, "DD-RSH-CAM": 3.13}, {"member": "Ga", "note": "None was found in r²SCAN. It isn't settled in HSE06 and DD-RSH-CAM."}, {"member": "Ge", "note": "It is (+1/−1) in HSE06 and DD-RSH-CAM. It isn't settled in r²SCAN.", "HSE06": 0.82, "DD-RSH-CAM": 0.87}, {"member": "As", "note": "It is (+2/0) in r²SCAN and HSE06. It isn't settled in DD-RSH-CAM.", "r²SCAN": 1.83, "HSE06": 1.79}, {"member": "Sr", "note": "None is counted, though there may be one, in r²SCAN.", "HSE06": 3.67, "DD-RSH-CAM": 3.52}, {"member": "Zr", "note": "It isn't settled in r²SCAN.", "HSE06": 0.19, "DD-RSH-CAM": 0.25}, {"member": "Nb", "r²SCAN": 0.82, "HSE06": 0.86, "DD-RSH-CAM": 0.96}, {"member": "Mo", "note": "It isn't settled in DD-RSH-CAM.", "r²SCAN": 0.69, "HSE06": 0.79}, {"member": "Ru", "r²SCAN": 1.69, "HSE06": 1.81, "DD-RSH-CAM": 1.99}, {"member": "Rh", "r²SCAN": 2.21, "HSE06": 2.45, "DD-RSH-CAM": 2.77}, {"member": "Pd", "note": "It is (+2/0) in HSE06 and DD-RSH-CAM.", "r²SCAN": 2.71, "HSE06": 2.81, "DD-RSH-CAM": 2.92}, {"member": "Ag", "note": "It is (+3/0) in each method. It was also given starting structures that our other runs suggested, which other members may have lacked.", "r²SCAN": 3.08, "HSE06": 2.95, "DD-RSH-CAM": 2.97}, {"member": "Cd", "note": "None is counted, though there may be one, in r²SCAN and HSE06.", "DD-RSH-CAM": 3.69}, {"member": "In", "note": "None is counted, though there may be one, in r²SCAN. It isn't settled in HSE06 and DD-RSH-CAM. It was also given starting structures that our other runs suggested, which other members may have lacked."}, {"member": "Sn", "note": "It is (+1/−1) in HSE06 and DD-RSH-CAM. It isn't settled in r²SCAN.", "HSE06": 0.93, "DD-RSH-CAM": 0.96}, {"member": "Sb", "note": "It is (+2/0) in HSE06. It isn't settled in DD-RSH-CAM.", "r²SCAN": 1.8, "HSE06": 1.82}, {"member": "Ba", "note": "None is counted, though there may be one, in r²SCAN. In HSE06 and DD-RSH-CAM a state came from a start with a further trapped hole, which r²SCAN wasn't given.", "HSE06": 3.36, "DD-RSH-CAM": 3.35}, {"member": "La", "note": "None was found in r²SCAN. It isn't settled in HSE06 and DD-RSH-CAM."}, {"member": "Ce", "note": "It was also given starting structures that our other runs suggested, which other members may have lacked.", "r²SCAN": 1.75, "HSE06": 2.14, "DD-RSH-CAM": 2.17}, {"member": "Gd", "note": "None was found in r²SCAN. It isn't settled in HSE06 and DD-RSH-CAM. Its 4f electrons are held in the core."}, {"member": "Er", "note": "None was found in r²SCAN. It isn't settled in HSE06 and DD-RSH-CAM. Its 4f electrons are held in the core."}, {"member": "Hf", "note": "It isn't settled in r²SCAN.", "HSE06": 0.08, "DD-RSH-CAM": 0.15}, {"member": "Ta", "r²SCAN": 0.31, "HSE06": 0.39, "DD-RSH-CAM": 0.45}, {"member": "W", "r²SCAN": 0.82, "HSE06": 0.93, "DD-RSH-CAM": 1.11}, {"member": "Re", "note": "It is (+2/0) in DD-RSH-CAM.", "r²SCAN": 1.29, "HSE06": 1.33, "DD-RSH-CAM": 1.48}, {"member": "Pt", "note": "It is (+2/0) in DD-RSH-CAM.", "r²SCAN": 2.46, "HSE06": 2.67, "DD-RSH-CAM": 2.81}, {"member": "Au", "note": "It is (+3/0) in r²SCAN. It is (+3/−1) in HSE06 and DD-RSH-CAM.", "r²SCAN": 2.98, "HSE06": 2.93, "DD-RSH-CAM": 2.97}, {"member": "Pb", "note": "It is (+1/−1) in HSE06.", "r²SCAN": 1.75, "HSE06": 1.71, "DD-RSH-CAM": 1.73}, {"member": "Bi", "note": "It isn't settled in HSE06 and DD-RSH-CAM.", "r²SCAN": 2.22}], "agreement": {"margin": 0.05, "all methods": {"on_each_member's_sign": {"agree": 33, "disagree": 0}, "on_each_pair's_order": {"agree": 432, "disagree": 30, "too_close_to_tell": 35}}, "DD-RSH-CAM against HSE06": {"on_each_member's_sign": {"agree": 29, "disagree": 0}, "on_each_pair's_order": {"agree": 377, "disagree": 7, "too_close_to_tell": 22}, "mean_difference": 0.144, "mean_absolute_difference_as_percent_of_the_mean_size": 8.0, "mean_absolute_difference_in_changes_between_members_as_percent_of_their_mean_size": 13.1}, "r²SCAN against HSE06": {"on_each_member's_sign": {"agree": 25, "disagree": 0}, "on_each_pair's_order": {"agree": 260, "disagree": 15, "too_close_to_tell": 25}, "mean_difference": -0.147, "mean_absolute_difference_as_percent_of_the_mean_size": 8.3, "mean_absolute_difference_in_changes_between_members_as_percent_of_their_mean_size": 19.5}}}, {"quantity": "the acceptor level, at which it turns negative, in eV above the valence-band top", "methods_and_checks": ["Each member is one guest atom in a supercell at one k-point, corrected for the cell's size, and usually by a larger cell in r²SCAN, which in narrow gaps has four. With VASP its structures were searched for in PBEsol and relaxed in r²SCAN, with rVV10 where that is named. The hybrids HSE06 and DD-RSH-CAM, in our DFT code, start mainly from those and from each other's, and r²SCAN's levels are set against HSE06's band edges, so the three aren't independent. Spin–orbit coupling is left out. Where an element has several sites, members may be on different ones. A value that isn't settled is left out, and the members' own records have further doubts. On 104 measured levels r²SCAN was 14% of the gap off on average, which passed our mark. It missed on 3d metals on a site and in Ge. On 105 measured levels HSE06 was 13% of the gap off on average, which passed our mark. It missed on 3d metals on a site, on interstitials and in Ge. On 98 measured levels DD-RSH-CAM was 16% of the gap off on average, which passed our mark. It missed on 3d metals on a site, on interstitials, in Ge, on single acceptors, on interstitial hydrogen and on 3d metals. The tests of the method as it's run here weren't blind: the calculation, and our rules for which values count, were refined after results on those cases had been seen, though nothing was fitted to them. In earlier blind tests against measurement, all three passed our mark on hydrogen and missed it on single donors, and r²SCAN passed it on 3d metals and missed it on single acceptors. A level in the gap is never negative, so the tally of signs says nothing here."], "members": [{"member": "Li", "note": "It is (0/−2) in each method.", "r²SCAN": 1.71, "HSE06": 1.66, "DD-RSH-CAM": 2.04}, {"member": "Be", "note": "In DD-RSH-CAM a state came from a start with a further trapped hole, which r²SCAN wasn't given.", "r²SCAN": 1.25, "HSE06": 1.31, "DD-RSH-CAM": 1.88}, {"member": "B", "note": "It isn't settled in r²SCAN and HSE06.", "DD-RSH-CAM": 4.06}, {"member": "C", "note": "It is (+1/−1) in each method.", "r²SCAN": 2.59, "HSE06": 2.61, "DD-RSH-CAM": 3.03}, {"member": "Na", "note": "It is (0/−2) in HSE06.", "r²SCAN": 1.25, "HSE06": 1.32, "DD-RSH-CAM": 1.54}, {"member": "Mg", "note": "It is (+1/−1) in each method.", "r²SCAN": 0.89, "HSE06": 0.84, "DD-RSH-CAM": 1.23}, {"member": "Si", "note": "It is (+1/−1) in each method.", "r²SCAN": 3.62, "HSE06": 3.61, "DD-RSH-CAM": 4.11}, {"member": "P", "note": "It is (0/−2) in r²SCAN. It isn't settled in HSE06 and DD-RSH-CAM.", "r²SCAN": 3.32}, {"member": "Sc", "note": "None is counted, though there may be one, in r²SCAN. It isn't settled in HSE06 and DD-RSH-CAM."}, {"member": "Ti", "note": "None is counted, though there may be one, in each method."}, {"member": "V", "r²SCAN": 3.61, "HSE06": 3.53, "DD-RSH-CAM": 3.96}, {"member": "Cr", "note": "It was also given starting structures that our other runs suggested, which other members may have lacked.", "r²SCAN": 3.04, "HSE06": 2.76, "DD-RSH-CAM": 2.98}, {"member": "Mn", "r²SCAN": 2.08, "HSE06": 1.73, "DD-RSH-CAM": 1.71}, {"member": "Fe", "r²SCAN": 2.66, "HSE06": 2.31, "DD-RSH-CAM": 2.95}, {"member": "Co", "r²SCAN": 1.79, "HSE06": 1.31, "DD-RSH-CAM": 1.47}, {"member": "Ni", "note": "It is (+4/−1) in DD-RSH-CAM. It was also given starting structures that our other runs suggested, which other members may have lacked.", "r²SCAN": 1.52, "HSE06": 1.06, "DD-RSH-CAM": 1.08}, {"member": "Cu", "note": "It is (+3/−1) in HSE06 and DD-RSH-CAM.", "r²SCAN": 1.1, "HSE06": 0.8, "DD-RSH-CAM": 1.13}, {"member": "Zn", "r²SCAN": 0.97, "HSE06": 0.68, "DD-RSH-CAM": 1.17}, {"member": "Ga", "note": "None was found in r²SCAN. It isn't settled in HSE06 and DD-RSH-CAM."}, {"member": "Ge", "note": "It is (+1/−1) in HSE06 and DD-RSH-CAM. It isn't settled in r²SCAN.", "HSE06": 2.91, "DD-RSH-CAM": 3.39}, {"member": "As", "note": "It is (0/−2) in r²SCAN and HSE06. It isn't settled in DD-RSH-CAM.", "r²SCAN": 2.91, "HSE06": 2.92}, {"member": "Sr", "note": "It rests on a trapped carrier's orbital in r²SCAN.", "r²SCAN": 0.67, "HSE06": 0.48, "DD-RSH-CAM": 1.04}, {"member": "Zr", "note": "None is counted, though there may be one, in each method."}, {"member": "Nb", "note": "None was found in each method."}, {"member": "Mo", "note": "It isn't settled in DD-RSH-CAM.", "r²SCAN": 3.49, "HSE06": 3.45}, {"member": "Ru", "r²SCAN": 2.69, "HSE06": 2.54, "DD-RSH-CAM": 2.85}, {"member": "Rh", "r²SCAN": 2.33, "HSE06": 2.14, "DD-RSH-CAM": 2.3}, {"member": "Pd", "r²SCAN": 1.93, "HSE06": 1.71, "DD-RSH-CAM": 1.93}, {"member": "Ag", "note": "It was also given starting structures that our other runs suggested, which other members may have lacked.", "r²SCAN": 1.09, "HSE06": 0.85, "DD-RSH-CAM": 1.35}, {"member": "Cd", "note": "It rests on a trapped carrier's orbital in r²SCAN.", "r²SCAN": 0.76, "HSE06": 0.64, "DD-RSH-CAM": 1.14}, {"member": "In", "note": "It is (0/−2) in each method. It was also given starting structures that our other runs suggested, which other members may have lacked.", "r²SCAN": 3.6, "HSE06": 3.59, "DD-RSH-CAM": 4.07}, {"member": "Sn", "note": "It is (+1/−1) in HSE06 and DD-RSH-CAM. It isn't settled in r²SCAN.", "HSE06": 2.8, "DD-RSH-CAM": 3.29}, {"member": "Sb", "note": "It is (0/−2) in r²SCAN and HSE06. It isn't settled in DD-RSH-CAM.", "r²SCAN": 2.87, "HSE06": 2.85}, {"member": "Ba", "note": "It rests on a trapped carrier's orbital in r²SCAN. In HSE06 and DD-RSH-CAM a state came from a start with a further trapped hole, which r²SCAN wasn't given.", "r²SCAN": 0.69, "HSE06": 0.63, "DD-RSH-CAM": 1.2}, {"member": "La", "note": "It is (0/−3) in DD-RSH-CAM. None was found in r²SCAN. It isn't settled in HSE06.", "DD-RSH-CAM": 4.11}, {"member": "Ce", "note": "None was found in HSE06 and DD-RSH-CAM. It was also given starting structures that our other runs suggested, which other members may have lacked.", "r²SCAN": 3.66}, {"member": "Gd", "note": "None was found in r²SCAN. It isn't settled in HSE06 and DD-RSH-CAM. Its 4f electrons are held in the core."}, {"member": "Er", "note": "None was found in r²SCAN. It isn't settled in HSE06 and DD-RSH-CAM. Its 4f electrons are held in the core."}, {"member": "Hf", "note": "None is counted, though there may be one, in each method."}, {"member": "Ta", "note": "None was found in r²SCAN.", "HSE06": 3.69, "DD-RSH-CAM": 4.19}, {"member": "W", "r²SCAN": 3.08, "HSE06": 3.13, "DD-RSH-CAM": 3.7}, {"member": "Re", "r²SCAN": 2.85, "HSE06": 2.78, "DD-RSH-CAM": 3.28}, {"member": "Pt", "r²SCAN": 1.96, "HSE06": 1.82, "DD-RSH-CAM": 2.24}, {"member": "Au", "note": "It is (+3/−1) in HSE06 and DD-RSH-CAM.", "r²SCAN": 0.95, "HSE06": 0.8, "DD-RSH-CAM": 1.29}, {"member": "Pb", "note": "It is (+1/−1) in HSE06.", "r²SCAN": 2.04, "HSE06": 2.02, "DD-RSH-CAM": 2.53}, {"member": "Bi", "note": "It isn't settled in HSE06 and DD-RSH-CAM.", "r²SCAN": 2.8}], "agreement": {"margin": 0.05, "all methods": {"on_each_member's_sign": {"agree": 33, "disagree": 0}, "on_each_pair's_order": {"agree": 464, "disagree": 28, "too_close_to_tell": 27}}, "HSE06 against r²SCAN": {"on_each_member's_sign": {"agree": 30, "disagree": 0}, "on_each_pair's_order": {"agree": 400, "disagree": 9, "too_close_to_tell": 26}, "mean_difference": -0.137, "mean_absolute_difference_as_percent_of_the_mean_size": 7.3, "mean_absolute_difference_in_changes_between_members_as_percent_of_their_mean_size": 15.2}, "DD-RSH-CAM against r²SCAN": {"on_each_member's_sign": {"agree": 27, "disagree": 0}, "on_each_pair's_order": {"agree": 305, "disagree": 25, "too_close_to_tell": 21}, "mean_difference": 0.24, "mean_absolute_difference_as_percent_of_the_mean_size": 16.9, "mean_absolute_difference_in_changes_between_members_as_percent_of_their_mean_size": 28.3}}}, {"quantity": "formation energy from the elements at 0 K, with the Fermi level in mid-gap, in eV", "methods_and_checks": ["The guest comes from its element at 0 K, and any atom that it replaces returns to its own, so no compound limits their chemical potentials. The Fermi level is in the middle of HSE06's gap, and each method has its own lowest charge there. The elements have r²SCAN's structures and magnetic orders in each method, but for weak moments and moves worth under 0.05 eV, and any change that r²SCAN found in a larger supercell is added in each. Unless it's noted otherwise, the r²SCAN and rev-vdW-DF2 values are VASP's, shifted by our DFT code's difference from it on single points in r²SCAN. The HSE06 value comes from the same code and supercells as its levels, with no dispersion forces. The rev-vdW-DF2 value comes from single points in VASP on r²SCAN's structures and spins, at each charge within 0.5 eV of the lowest in r²SCAN. HSE06's and rev-vdW-DF2's formation energies haven't been checked against measurements."], "members": [{"member": "Li", "r²SCAN": 3.68, "rev-vdW-DF2": 3.43}, {"member": "Be", "note": "In DD-RSH-CAM a state came from a start with a further trapped hole, which r²SCAN wasn't given.", "r²SCAN": 2.02, "rev-vdW-DF2": 2.14}, {"member": "B", "r²SCAN": 1.95, "HSE06": 1.85, "rev-vdW-DF2": 1.82}, {"member": "C", "r²SCAN": 4.86, "HSE06": 4.73, "rev-vdW-DF2": 4.65}, {"member": "Na", "r²SCAN": 4.54, "rev-vdW-DF2": 4.44}, {"member": "Mg", "r²SCAN": 1.51, "HSE06": 1.55, "rev-vdW-DF2": 1.43}, {"member": "Si", "r²SCAN": 0.33, "HSE06": 0.24, "rev-vdW-DF2": 0.53}, {"member": "P", "r²SCAN": 1.98, "HSE06": 1.82, "rev-vdW-DF2": 2.27}, {"member": "K", "r²SCAN": 6.05, "rev-vdW-DF2": 5.75}, {"member": "Sc", "note": "HSE06's value rests on elemental Sc, and a hybrid is poorly suited to a metal with partly filled d bands.", "r²SCAN": -0.96, "HSE06": -1.05, "rev-vdW-DF2": -0.84}, {"member": "Ti", "note": "HSE06's value rests on elemental Ti, and a hybrid is poorly suited to a metal with partly filled d bands.", "r²SCAN": -0.89, "HSE06": -0.94, "rev-vdW-DF2": -0.7}, {"member": "V", "note": "HSE06's value rests on elemental V, and a hybrid is poorly suited to a metal with partly filled d bands.", "r²SCAN": 0.95, "HSE06": 0.57, "rev-vdW-DF2": 1.28}, {"member": "Cr", "note": "The charge in mid-gap is +1 in r²SCAN, 0 in HSE06, +1 in rev-vdW-DF2. HSE06's value rests on elemental Cr, and a hybrid is poorly suited to a magnetic metal. It was also given starting structures that our other runs suggested, which other members may have lacked.", "r²SCAN": 2.16, "HSE06": 2.27, "rev-vdW-DF2": 2.34}, {"member": "Mn", "note": "The charge in mid-gap is 0 in r²SCAN, −1 in HSE06, 0 in rev-vdW-DF2. HSE06's value rests on elemental Mn, and a hybrid is poorly suited to a magnetic metal.", "r²SCAN": 2.32, "HSE06": 1.94, "rev-vdW-DF2": 2.74}, {"member": "Fe", "note": "HSE06's value rests on elemental Fe, and a hybrid is poorly suited to a magnetic metal.", "r²SCAN": 2.92, "HSE06": 2.43, "rev-vdW-DF2": 3.29}, {"member": "Co", "note": "The charge in mid-gap is −1 in r²SCAN, −1 in HSE06, 0 in rev-vdW-DF2. HSE06's value rests on elemental Co, and a hybrid is poorly suited to a magnetic metal.", "r²SCAN": 3.89, "HSE06": 2.83, "rev-vdW-DF2": 4.34}, {"member": "Ni", "note": "HSE06's value rests on elemental Ni, and a hybrid is poorly suited to a magnetic metal. It was also given starting structures that our other runs suggested, which other members may have lacked.", "r²SCAN": 4.22, "HSE06": 3.4, "rev-vdW-DF2": 4.79}, {"member": "Cu", "r²SCAN": 4.67, "HSE06": 4.53, "rev-vdW-DF2": 4.62}, {"member": "Zn", "r²SCAN": 2.85, "HSE06": 2.76, "rev-vdW-DF2": 2.79}, {"member": "Ga", "r²SCAN": 1.75, "HSE06": 1.68, "rev-vdW-DF2": 1.77}, {"member": "Ge", "HSE06": 2.41}, {"member": "As", "note": "The charge in mid-gap is +2 in r²SCAN, +2 in HSE06, 0 in rev-vdW-DF2.", "r²SCAN": 4.18, "HSE06": 4.01, "rev-vdW-DF2": 4.06}, {"member": "Sr", "r²SCAN": 2.14, "HSE06": 2.17, "rev-vdW-DF2": 2.08}, {"member": "Zr", "note": "HSE06's value rests on elemental Zr, and a hybrid is poorly suited to a metal with partly filled d bands.", "r²SCAN": -1.01, "HSE06": -1.03, "rev-vdW-DF2": -0.74}, {"member": "Nb", "note": "HSE06's value rests on elemental Nb, and a hybrid is poorly suited to a metal with partly filled d bands.", "r²SCAN": 0.53, "HSE06": 0.57, "rev-vdW-DF2": 0.83}, {"member": "Mo", "note": "HSE06's value rests on elemental Mo, and a hybrid is poorly suited to a metal with partly filled d bands.", "r²SCAN": 2.55, "HSE06": 2.62, "rev-vdW-DF2": 2.95}, {"member": "Ru", "note": "HSE06's value rests on elemental Ru, and a hybrid is poorly suited to a metal with partly filled d bands.", "r²SCAN": 5.11, "HSE06": 4.88, "rev-vdW-DF2": 5.18}, {"member": "Rh", "note": "HSE06's value rests on elemental Rh, and a hybrid is poorly suited to a metal with partly filled d bands.", "r²SCAN": 5.4, "HSE06": 5.08, "rev-vdW-DF2": 5.47}, {"member": "Pd", "note": "The charge in mid-gap is 0 in r²SCAN, −1 in HSE06, 0 in rev-vdW-DF2. HSE06's value rests on elemental Pd, and a hybrid is poorly suited to a metal with partly filled d bands.", "r²SCAN": 5.92, "HSE06": 5.75, "rev-vdW-DF2": 5.74}, {"member": "Ag", "note": "It was also given starting structures that our other runs suggested, which other members may have lacked.", "r²SCAN": 5.31, "HSE06": 5.2, "rev-vdW-DF2": 5.09}, {"member": "Cd", "r²SCAN": 3.42, "HSE06": 3.44, "rev-vdW-DF2": 3.41}, {"member": "In", "note": "It was also given starting structures that our other runs suggested, which other members may have lacked.", "r²SCAN": 2.45, "HSE06": 2.52, "rev-vdW-DF2": 2.63}, {"member": "Sn", "HSE06": 2.92}, {"member": "Sb", "note": "The charge in mid-gap is +2 in r²SCAN, +2 in HSE06, 0 in rev-vdW-DF2.", "r²SCAN": 4.62, "HSE06": 4.6, "rev-vdW-DF2": 4.54}, {"member": "Ba", "note": "In HSE06 and DD-RSH-CAM a state came from a start with a further trapped hole, which r²SCAN wasn't given.", "r²SCAN": 2.91, "HSE06": 2.93, "rev-vdW-DF2": 2.79}, {"member": "La", "note": "HSE06's value rests on elemental La, and a hybrid is poorly suited to a metal with partly filled d bands.", "r²SCAN": 0.57, "HSE06": 0.52, "rev-vdW-DF2": 0.76}, {"member": "Ce", "note": "The charge in mid-gap is +1 in r²SCAN, 0 in HSE06, +1 in rev-vdW-DF2. HSE06's value rests on elemental Ce, and a hybrid is poorly suited to a metal with partly filled d bands. It was also given starting structures that our other runs suggested, which other members may have lacked.", "r²SCAN": 0.42, "HSE06": -0.3, "rev-vdW-DF2": 0.77}, {"member": "Gd", "note": "The 4f electrons of Gd are held in the core, in the metal too, which may move all these values alike by some tenths of an eV. Its 4f electrons are held in the core.", "r²SCAN": -0.08, "HSE06": -0.07, "rev-vdW-DF2": 0.16}, {"member": "Er", "note": "The 4f electrons of Er are held in the core, in the metal too, which may move all these values alike by some tenths of an eV. Its 4f electrons are held in the core.", "r²SCAN": -0.41, "HSE06": -0.36, "rev-vdW-DF2": -0.15}, {"member": "Hf", "note": "HSE06's value rests on elemental Hf, and a hybrid is poorly suited to a metal with partly filled d bands.", "r²SCAN": -1.22, "HSE06": -1.17, "rev-vdW-DF2": -0.9}, {"member": "Ta", "note": "HSE06's value rests on elemental Ta, and a hybrid is poorly suited to a metal with partly filled d bands.", "r²SCAN": -0.17, "HSE06": -0.16, "rev-vdW-DF2": 0.33}, {"member": "W", "note": "HSE06's value rests on elemental W, and a hybrid is poorly suited to a metal with partly filled d bands. The shift of VASP's values is 0.25 eV downwards.", "r²SCAN": 2.83, "HSE06": 3.01, "rev-vdW-DF2": 3.12}, {"member": "Re", "note": "HSE06's value rests on elemental Re, and a hybrid is poorly suited to a metal with partly filled d bands. The shift of VASP's values is 0.27 eV downwards.", "r²SCAN": 4.41, "HSE06": 4.47, "rev-vdW-DF2": 4.78}, {"member": "Pt", "note": "The charge in mid-gap is 0 in r²SCAN, −1 in HSE06, 0 in rev-vdW-DF2. HSE06's value rests on elemental Pt, and a hybrid is poorly suited to a metal with partly filled d bands.", "r²SCAN": 6.04, "HSE06": 5.93, "rev-vdW-DF2": 5.87}, {"member": "Au", "r²SCAN": 5.51, "HSE06": 5.45, "rev-vdW-DF2": 5.32}, {"member": "Pb", "r²SCAN": 4.66, "HSE06": 4.77, "rev-vdW-DF2": 4.74}, {"member": "Bi", "r²SCAN": 5.04, "rev-vdW-DF2": 4.81}], "agreement": {"margin": 0.1, "all methods": {"on_each_member's_sign": {"agree": 42, "disagree": 2, "too_close_to_tell": 1}, "on_each_pair's_order": {"agree": 916, "disagree": 27, "too_close_to_tell": 47}}, "rev-vdW-DF2 against r²SCAN": {"on_each_member's_sign": {"agree": 43, "disagree": 1, "too_close_to_tell": 1}, "on_each_pair's_order": {"agree": 931, "disagree": 14, "too_close_to_tell": 45}, "mean_difference": 0.102, "mean_absolute_difference_as_percent_of_the_mean_size": 7.4, "mean_absolute_difference_in_changes_between_members_as_percent_of_their_mean_size": 10.9}, "HSE06 against r²SCAN": {"on_each_member's_sign": {"agree": 38, "disagree": 1, "too_close_to_tell": 1}, "on_each_pair's_order": {"agree": 743, "disagree": 7, "too_close_to_tell": 30}, "mean_difference": -0.129, "mean_absolute_difference_as_percent_of_the_mean_size": 6.3, "mean_absolute_difference_in_changes_between_members_as_percent_of_their_mean_size": 10.0}}}, {"quantity": "its charge with the Fermi level in mid-gap", "methods_and_checks": ["Each member is one guest atom in a supercell at one k-point, corrected for the cell's size, and usually by a larger cell in r²SCAN, which in narrow gaps has four. With VASP its structures were searched for in PBEsol and relaxed in r²SCAN, with rVV10 where that is named. The hybrids HSE06 and DD-RSH-CAM, in our DFT code, start mainly from those and from each other's, and r²SCAN's levels are set against HSE06's band edges, so the three aren't independent. Spin–orbit coupling is left out. Where an element has several sites, members may be on different ones. A value that isn't settled is left out, and the members' own records have further doubts. On 104 measured levels r²SCAN was 14% of the gap off on average, which passed our mark. It missed on 3d metals on a site and in Ge. On 105 measured levels HSE06 was 13% of the gap off on average, which passed our mark. It missed on 3d metals on a site, on interstitials and in Ge. On 98 measured levels DD-RSH-CAM was 16% of the gap off on average, which passed our mark. It missed on 3d metals on a site, on interstitials, in Ge, on single acceptors, on interstitial hydrogen and on 3d metals. The tests of the method as it's run here weren't blind: the calculation, and our rules for which values count, were refined after results on those cases had been seen, though nothing was fitted to them. In earlier blind tests against measurement, all three passed our mark on hydrogen and missed it on single donors, and r²SCAN passed it on 3d metals and missed it on single acceptors. In the tallies, a charge of 0 or two equal charges count as too close to tell."], "members": [{"member": "Li", "r²SCAN": -2.0}, {"member": "Be", "note": "In DD-RSH-CAM a state came from a start with a further trapped hole, which r²SCAN wasn't given.", "r²SCAN": -1.0}, {"member": "B", "r²SCAN": 0.0, "HSE06": 0.0}, {"member": "C", "r²SCAN": 1.0, "HSE06": 1.0, "DD-RSH-CAM": 1.0}, {"member": "Na", "r²SCAN": -2.0}, {"member": "Mg", "r²SCAN": -1.0, "HSE06": -1.0, "DD-RSH-CAM": -1.0}, {"member": "Si", "r²SCAN": 1.0, "HSE06": 1.0, "DD-RSH-CAM": 1.0}, {"member": "P", "r²SCAN": 2.0, "HSE06": 2.0, "DD-RSH-CAM": 2.0}, {"member": "K", "r²SCAN": -2.0}, {"member": "Sc", "r²SCAN": 0.0, "HSE06": 0.0, "DD-RSH-CAM": 0.0}, {"member": "Ti", "r²SCAN": 1.0, "HSE06": 1.0, "DD-RSH-CAM": 1.0}, {"member": "V", "r²SCAN": 1.0, "HSE06": 1.0, "DD-RSH-CAM": 0.0}, {"member": "Cr", "note": "It was also given starting structures that our other runs suggested, which other members may have lacked.", "r²SCAN": 1.0, "HSE06": 0.0, "DD-RSH-CAM": 0.0}, {"member": "Mn", "r²SCAN": 0.0, "HSE06": -1.0, "DD-RSH-CAM": -1.0}, {"member": "Fe", "r²SCAN": 0.0, "HSE06": 0.0, "DD-RSH-CAM": 0.0}, {"member": "Co", "r²SCAN": -1.0, "HSE06": -1.0, "DD-RSH-CAM": -1.0}, {"member": "Ni", "note": "It was also given starting structures that our other runs suggested, which other members may have lacked.", "r²SCAN": -1.0, "HSE06": -1.0, "DD-RSH-CAM": -1.0}, {"member": "Cu", "r²SCAN": -1.0, "HSE06": -1.0, "DD-RSH-CAM": -1.0}, {"member": "Zn", "r²SCAN": -1.0, "HSE06": -1.0}, {"member": "Ga", "r²SCAN": 0.0, "HSE06": 0.0, "DD-RSH-CAM": 0.0}, {"member": "Ge", "HSE06": 1.0, "DD-RSH-CAM": 1.0}, {"member": "As", "r²SCAN": 2.0, "HSE06": 2.0}, {"member": "Sr", "r²SCAN": -1.0, "HSE06": -1.0, "DD-RSH-CAM": -1.0}, {"member": "Zr", "r²SCAN": 1.0, "HSE06": 1.0, "DD-RSH-CAM": 1.0}, {"member": "Nb", "r²SCAN": 2.0, "HSE06": 2.0, "DD-RSH-CAM": 2.0}, {"member": "Mo", "r²SCAN": 2.0, "HSE06": 2.0}, {"member": "Ru", "r²SCAN": 1.0, "HSE06": 1.0, "DD-RSH-CAM": 1.0}, {"member": "Rh", "r²SCAN": 0.0, "HSE06": 0.0, "DD-RSH-CAM": 0.0}, {"member": "Pd", "r²SCAN": 0.0, "HSE06": -1.0, "DD-RSH-CAM": -1.0}, {"member": "Ag", "note": "It was also given starting structures that our other runs suggested, which other members may have lacked.", "r²SCAN": -2.0, "HSE06": -2.0, "DD-RSH-CAM": -2.0}, {"member": "Cd", "r²SCAN": -1.0, "HSE06": -1.0, "DD-RSH-CAM": -1.0}, {"member": "In", "note": "It was also given starting structures that our other runs suggested, which other members may have lacked.", "r²SCAN": 0.0, "HSE06": 0.0, "DD-RSH-CAM": 0.0}, {"member": "Sn", "HSE06": 1.0, "DD-RSH-CAM": 1.0}, {"member": "Sb", "r²SCAN": 2.0, "HSE06": 2.0}, {"member": "Ba", "note": "In HSE06 and DD-RSH-CAM a state came from a start with a further trapped hole, which r²SCAN wasn't given.", "r²SCAN": -1.0, "HSE06": -1.0, "DD-RSH-CAM": -1.0}, {"member": "La", "r²SCAN": 0.0, "HSE06": 0.0, "DD-RSH-CAM": 0.0}, {"member": "Ce", "note": "It was also given starting structures that our other runs suggested, which other members may have lacked.", "r²SCAN": 1.0, "HSE06": 0.0, "DD-RSH-CAM": 0.0}, {"member": "Gd", "note": "Its 4f electrons are held in the core.", "r²SCAN": 0.0, "HSE06": 0.0, "DD-RSH-CAM": 0.0}, {"member": "Er", "note": "Its 4f electrons are held in the core.", "r²SCAN": 0.0, "HSE06": 0.0, "DD-RSH-CAM": 0.0}, {"member": "Hf", "r²SCAN": 1.0, "HSE06": 1.0, "DD-RSH-CAM": 1.0}, {"member": "Ta", "r²SCAN": 2.0, "HSE06": 2.0, "DD-RSH-CAM": 2.0}, {"member": "W", "r²SCAN": 2.0, "HSE06": 2.0, "DD-RSH-CAM": 3.0}, {"member": "Re", "r²SCAN": 2.0, "HSE06": 2.0, "DD-RSH-CAM": 2.0}, {"member": "Pt", "r²SCAN": 0.0, "HSE06": -1.0, "DD-RSH-CAM": 0.0}, {"member": "Au", "r²SCAN": -2.0, "HSE06": -2.0}, {"member": "Pb", "r²SCAN": 1.0, "HSE06": 1.0, "DD-RSH-CAM": 1.0}, {"member": "Bi", "r²SCAN": 0.0}], "agreement": {"all methods": {"on_each_member's_sign": {"agree": 27, "disagree": 0, "too_close_to_tell": 15}, "on_each_pair's_order": {"agree": 611, "disagree": 0, "too_close_to_tell": 238}}, "HSE06 against r²SCAN": {"on_each_member's_sign": {"agree": 26, "disagree": 0, "too_close_to_tell": 14}, "on_each_pair's_order": {"agree": 570, "disagree": 0, "too_close_to_tell": 210}, "mean_difference": -0.125, "mean_absolute_difference_as_percent_of_the_mean_size": 13.2, "mean_absolute_difference_in_changes_between_members_as_percent_of_their_mean_size": 17.0}, "DD-RSH-CAM against r²SCAN": {"on_each_member's_sign": {"agree": 20, "disagree": 0, "too_close_to_tell": 14}, "on_each_pair's_order": {"agree": 389, "disagree": 0, "too_close_to_tell": 172}, "mean_difference": -0.118, "mean_absolute_difference_as_percent_of_the_mean_size": 20.7, "mean_absolute_difference_in_changes_between_members_as_percent_of_their_mean_size": 26.5}}}, {"quantity": "the distance from the guest to its nearest atom at that charge, in Å", "methods_and_checks": ["It is VASP's, in the first supercell, after a search in PBEsol, and wasn't checked against measurement. Each functional relaxes from the last one's structure, and stops once it's predicted to gain under 8 meV more (16 in r²SCAN, after its first step), so distances may be a few hundredths of an Å off its own minimum, or still the last one's."], "members": [{"member": "Li", "r²SCAN": 2.0}, {"member": "Be", "note": "In DD-RSH-CAM a state came from a start with a further trapped hole, which r²SCAN wasn't given.", "r²SCAN": 1.65}, {"member": "B", "r²SCAN": 1.45}, {"member": "C", "r²SCAN": 1.36}, {"member": "Na", "r²SCAN": 2.25}, {"member": "Mg", "r²SCAN": 2.03}, {"member": "Si", "r²SCAN": 1.79}, {"member": "P", "r²SCAN": 1.69}, {"member": "K", "r²SCAN": 2.47}, {"member": "Sc", "r²SCAN": 2.04}, {"member": "Ti", "r²SCAN": 1.86}, {"member": "V", "r²SCAN": 1.83}, {"member": "Cr", "note": "It was also given starting structures that our other runs suggested, which other members may have lacked.", "r²SCAN": 1.8}, {"member": "Mn", "r²SCAN": 1.86}, {"member": "Fe", "r²SCAN": 1.98}, {"member": "Co", "r²SCAN": 2.01}, {"member": "Ni", "note": "It was also given starting structures that our other runs suggested, which other members may have lacked.", "r²SCAN": 2.02}, {"member": "Cu", "r²SCAN": 1.94}, {"member": "Zn", "r²SCAN": 2.07}, {"member": "Ga", "r²SCAN": 1.99}, {"member": "As", "r²SCAN": 1.82}, {"member": "Sr", "r²SCAN": 2.4}, {"member": "Zr", "r²SCAN": 2.03}, {"member": "Nb", "r²SCAN": 1.9}, {"member": "Mo", "r²SCAN": 1.88}, {"member": "Ru", "r²SCAN": 1.95}, {"member": "Rh", "r²SCAN": 1.98}, {"member": "Pd", "r²SCAN": 1.98}, {"member": "Ag", "note": "It was also given starting structures that our other runs suggested, which other members may have lacked.", "r²SCAN": 2.28}, {"member": "Cd", "r²SCAN": 2.25}, {"member": "In", "note": "It was also given starting structures that our other runs suggested, which other members may have lacked.", "r²SCAN": 2.14}, {"member": "Sb", "r²SCAN": 2.02}, {"member": "Ba", "note": "In HSE06 and DD-RSH-CAM a state came from a start with a further trapped hole, which r²SCAN wasn't given.", "r²SCAN": 2.5}, {"member": "La", "r²SCAN": 2.33}, {"member": "Ce", "note": "It was also given starting structures that our other runs suggested, which other members may have lacked.", "r²SCAN": 2.2}, {"member": "Gd", "note": "Its 4f electrons are held in the core.", "r²SCAN": 2.24}, {"member": "Er", "note": "Its 4f electrons are held in the core.", "r²SCAN": 2.19}, {"member": "Hf", "r²SCAN": 1.99}, {"member": "Ta", "r²SCAN": 1.92}, {"member": "W", "r²SCAN": 1.87}, {"member": "Re", "r²SCAN": 1.85}, {"member": "Pt", "r²SCAN": 2.0}, {"member": "Au", "r²SCAN": 2.11}, {"member": "Pb", "r²SCAN": 2.17}, {"member": "Bi", "r²SCAN": 2.24}]}]}